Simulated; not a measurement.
{"formula": "CsGd(SeO4)2", "space_group": "P-3", "property": "magnetic ground state among collinear orders", "method": {"name": "r²SCAN", "program": "dft", "known_error": "On compounds whose moments are Gd's in our tests, it told rightly whether a magnet has a net moment or is an antiferromagnet in 74 of 88, and gave a net moment to 14 of the 68 antiferromagnets. Its competing phases and elements may have used any of our builds. Put on one zero, their energies agreed within 0.13 meV per atom in nine of ten, but about one magnetic run in fifty ended in another state."}, "notes": ["The moments are spins alone, and a site's is that within a sphere whose radius is about 0.4 of its atom's shortest bond.", "The gap in r²SCAN is typically 20 to 30% too narrow, by our tests."], "caution": "Some of these results are doubtful; see the notes after them.", "values": {"magnetic_order": "ferromagnetic", "kind_of_order_is_decided_in_this_method": false, "net_moment_μB_per_formula_unit": 7.0, "magnetisation_T": 0.35, "site_moments_μB": {"Gd": 6.86}}, "structure": {"cell": {"a": 5.493, "c": 8.968}, "sites": [["Cs", "1a", 0, 0, 0], ["Gd", "1b", 0, 0, 0.5], ["Se", "2d", "1/3", "2/3", 0.279], ["O", "2d", "1/3", "2/3", 0.0988], ["O", "6g", 0.0835, 0.3618, 0.3438]], "relaxed_in": "r²SCAN", "starting_structure": "a guess, made by putting other elements into another crystal's structure, and relaxing or resizing it with learned potentials"}, "ground_state": {"method": "r²SCAN", "program": "dft", "energy_above_hull_meV_per_atom": 0}, "notes_on_the_results": {"notes": ["The lowest orders that were compared lie within 1 meV per magnetic atom of each other, so in this method the crystal would order only below about 10 K, if at all, unless other pairs of spins couple more strongly.", "The magnetic order is undecided, since the lowest states are too close to rank with confidence. One of them has opposed spins and no net moment, and the values are for another.", "This is the lowest state found from four collinear starts. With the full k-points, and relaxed only where that promised a gain, the best other state, in which the share of Gd–Gd pairs that are opposed is 2/3 at 5.49 Å and all at 8.97 Å, lies within 0.1 meV per Gd of it."]}}